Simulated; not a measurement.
{"series": "Paramagnetic pairs with Bi on a site of Si in silicon, at the charge +1", "what_changes": "its partner (a small v is a vacancy)", "about": "These values are gathered from the members' own records, and the series may have further members that aren't given here. A pair of members is compared in the methods that have both. The methods disagree on it if two put it in opposite orders, each by more than any stated margin, and it's otherwise too close to tell if one is within that margin. Signs are counted likewise. A percentage is null where the mean size is within the margin. Agreement between methods doesn't show that they're right.", "quantities": [{"quantity": "the principal hyperfine coupling of ²⁹Si, for the shell and along the axis where it's largest in HSE06, in MHz", "methods_and_checks": ["These are calculated by DFT in VASP, in HSE06, a dielectric-dependent PBE0, r²SCAN and PBEsol, all at HSE06's static structure, with no spin–orbit coupling. Even in the hybrids, a small isotropic part can be off by tens of per cent or more for that reason, as each record's tests on radicals show. Each cell has one k-point. For the same spin density a coupling goes as 1/S. Against measured couplings, HSE06's median error in size was 7% for nuclei other than transition-metal guests' own, which passed our check, and 39% for those, which missed it: d³ and d⁵ ions were too small, and the d⁷ and d⁸ ions of Co, Ni and Cu too large."], "members": [{"member": "Au_Si, S = 3/2", "note": "another state is close. In PBEsol this coupling differs between the one k-point and a mesh by 10% of the larger.", "HSE06": -44.9, "DD-PBE0": -38.4, "r²SCAN": -45.5, "PBEsol": -33.8}, {"member": "N_i, S = 1/2", "note": "its one k-point may be rough. In PBEsol this coupling differs between the one k-point and a mesh by 31% of the larger.", "HSE06": -198.0, "DD-PBE0": -159.0, "r²SCAN": -213.0, "PBEsol": -108.0}, {"member": "v_Si, S = 1", "note": "another state is close", "HSE06": -173.0, "DD-PBE0": -146.0, "r²SCAN": -179.0, "PBEsol": -120.0}], "agreement": {"margin": 1.0, "all methods": {"on_each_member's_sign": {"agree": 3, "disagree": 0}, "on_each_pair's_order": {"agree": 2, "disagree": 1}}, "DD-PBE0 against HSE06": {"on_each_member's_sign": {"agree": 3, "disagree": 0}, "on_each_pair's_order": {"agree": 3, "disagree": 0}, "mean_difference": 24.2, "mean_absolute_difference_as_percent_of_the_mean_size": 17.4, "mean_absolute_difference_in_changes_between_members_as_percent_of_their_mean_size": 21.2}, "r²SCAN against HSE06": {"on_each_member's_sign": {"agree": 3, "disagree": 0}, "on_each_pair's_order": {"agree": 3, "disagree": 0}, "mean_difference": -7.2, "mean_absolute_difference_as_percent_of_the_mean_size": 5.2, "mean_absolute_difference_in_changes_between_members_as_percent_of_their_mean_size": 9.4}, "PBEsol against HSE06": {"on_each_member's_sign": {"agree": 3, "disagree": 0}, "on_each_pair's_order": {"agree": 2, "disagree": 1}, "mean_difference": 51.4, "mean_absolute_difference_as_percent_of_the_mean_size": 37.1, "mean_absolute_difference_in_changes_between_members_as_percent_of_their_mean_size": 51.5}}}]}